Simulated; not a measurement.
{"property": "segregation of a dopant, solute or vacancy to a planar fault", "host": "GaAs", "host_structure": "zinc-blende", "fault": "extrinsic stacking fault on (1 1 1)", "guest": "interstitial Li, at a charge of +1", "series": ["Interstitials at the extrinsic stacking fault on (1 1 1) in zinc-blende GaAs"], "definition": "A segregation energy is that of the cell with the guest at a site, less that with it at the reference, 9.4 Å from the fault's middle. A negative one means that the fault binds the guest. The cell has a uniform background of opposite charge, and no free carriers. The record is for this charge alone, which needn't be the stable one. The fault is polar: in r²SCAN an electron's potential energy steps by +0.003 eV across it, as the height rises towards the cation face. So a positive guest lies 0.003 eV higher anywhere below the fault, until free carriers screen the step. Its energies are shifted to count from the crystal on the other side, with the repeated cell's own field taken out. Every method takes r²SCAN's step, so they agree more than they otherwise would. ", "method": "r²SCAN in VASP 6.6.1, with plane waves and PAW, in a fixed periodic cell of 168 sites, in which the faults lie 23 Å apart and the guest 13.9 Å from its images. The learned potential PET-MAD, which knows no charge, relaxed 28 starts, in the empty spheres and bonds near the fault and far from it. r²SCAN relaxed every atom from 18 starts, among them the potential's lowest forms, shaken and without symmetry. It took the PAW files As, Ga and Li_sv, and our own optimiser moved the atoms. Any Bader charges are critic2's, on VASP's grid, and any moments are within the PAW spheres. The plane waves had a cutoff of 520 eV, with Gaussian smearing of 0.01 eV, and energies are taken to zero width. The k-mesh was 2×2×1, shifted off Γ. Each final structure was run with and without spin, unless it had closed shells and a gap of over 0.4 eV, and the lower state kept. HSE06 and PBEsol repeated the main sites as single points on r²SCAN's structures, at 520 and 520 eV. The structures were scaled by 1.002 for PBEsol, which brings the pure host to that functional's own volume. HSE06 began from r²SCAN's spin, at the one k-point (¼, ¼, ¼) and with a coarser grid for the orbitals, and its energies add r²SCAN's change from those to its own mesh and grid. There is no spin–orbit coupling, and no vibration or temperature. Neighbours are listed out to 3.00 Å, or to 1.22 times the nearest one's distance if that is more. The clean fault's and the perfect crystal's values are from smaller cells, with their own meshes and cutoffs. VASP's warning BRMIX is harmless where it comes from starting a charged cell with neutral atoms' densities.", "known_errors": "No segregation energy has been checked against a measurement. Wider or longer cells moved ten guests' energies by 0.003 eV (3%) on average, and at most by 0.019. A search with about three times the starts, and harder shakes, changed one of 32 cases drawn at random by over 0.01 eV: an interstitial H, by 0.08. None of those guests had a lone pair. Any checks and tests that are quoted were made in another program, our DFT code, on like cells. On 33 cases in semiconductors, the two programs' segregation energies differed on average by 0.005 eV (2%) in r²SCAN and 0.004 (2%) in HSE06, and at most by 0.04 of 1.5 eV.", "segregation_energy_on_the_lowest_site_found_in_or_beside_the_fault_eV": {"r2SCAN": -0.021, "HSE06": -0.022, "PBEsol": -0.022}, "agreement": "The methods agree on the sign. They span 0.001, or 5% of their mean size.", "sites": [{"height_ang": -0.4, "segregation_energy_eV": {"r2SCAN": 0.111}, "r2SCAN": {"neighbours_ang": "4 Ga at 2.590, 3 As at 2.826, 3 As at 2.835", "bader_charge_e": 0.9, "gap_on_a_mesh_that_misses_the_band_edges_eV": 1.73}}, {"height_ang": 0.42, "segregation_energy_eV": {"r2SCAN": -0.021, "HSE06": -0.022, "PBEsol": -0.022}, "r2SCAN": {"neighbours_ang": "3 As at 2.497, 1 As at 2.510, 3 Ga at 2.891, 3 Ga at 2.898", "bader_charge_e": 0.9, "gap_on_a_mesh_that_misses_the_band_edges_eV": 1.76}}, {"height_ang": -3.27, "segregation_energy_eV": {"r2SCAN": -0.013}, "r2SCAN": {"neighbours_ang": "3 As at 2.641, 3 Ga at 2.731, 3 As at 3.096, 3 Ga at 3.128", "bader_charge_e": 0.9, "gap_on_a_mesh_that_misses_the_band_edges_eV": 1.72}}, {"height_ang": 4.88, "segregation_energy_eV": {"r2SCAN": 0.523}, "r2SCAN": {"neighbours_ang": "3 As at 2.401, 3 Ga at 2.518", "bader_charge_e": 0.9, "gap_on_a_mesh_that_misses_the_band_edges_eV": 1.68}}, {"height_ang": -6.18, "segregation_energy_eV": {"r2SCAN": -0.009}, "r2SCAN": {"neighbours_ang": "1 As at 2.490, 2 As at 2.502, 1 As at 2.508, 2 Ga at 2.884, 1 Ga at 2.888, 2 Ga at 2.903, 1 Ga at 2.910", "bader_charge_e": 0.9, "gap_on_a_mesh_that_misses_the_band_edges_eV": 1.7}}, {"height_ang": -9.44, "role": "the reference", "stands_at_eV": 0.003, "r2SCAN": {"neighbours_ang": "1 As at 2.496, 3 As at 2.503, 3 Ga at 2.889, 3 Ga at 2.898", "bader_charge_e": 0.9, "gap_on_a_mesh_that_misses_the_band_edges_eV": 1.69}}, {"height_ang": -10.23, "segregation_energy_eV": {"r2SCAN": 0.143}, "r2SCAN": {"neighbours_ang": "1 Ga at 2.573, 3 Ga at 2.594, 3 As at 2.817, 3 As at 2.846", "bader_charge_e": 0.9, "gap_on_a_mesh_that_misses_the_band_edges_eV": 1.67}}], "clean_fault_r2SCAN": {"energy_mJ_per_m2": 49.5, "expansion_along_the_normal_ang": 0.04, "volume_for_each_site_ang3": 22.85}, "perfect_crystal_r2SCAN": {"space_group": "F-43m (216)", "unstrained_cell_to_which_the_indices_refer": {"a_ang": 5.672, "b_ang": 5.672, "c_ang": 5.672, "alpha": 90.0, "beta": 90.0, "gamma": 90.0}, "bulk_modulus_at_fixed_shape_and_sites_GPa": 74, "unstrained_gap_on_its_own_denser_mesh_eV": 0.98}, "structures_r2SCAN": {"about": "The atoms are those nearest the guest, in Å from it, with z along the fault's normal.", "cell_ang": [[12.032, -6.947, 0.0], [0.0, 13.893, 0.0], [0.0, 0.0, 22.962]], "at_a_height_of_0.42_ang": ["Li 0.000 0.000 0.000", "As 2.042 1.178 0.821", "As -0.002 -2.359 0.821", "As -2.044 1.178 0.821", "As -0.001 -0.001 -2.510", "Ga -0.002 2.361 1.667", "Ga 2.044 -1.182 1.667", "Ga -2.048 -1.182 1.667", "Ga 2.044 1.180 -1.680", "Ga -2.047 1.179 -1.679", "Ga -0.002 -2.362 -1.680"], "at_the_reference": ["Li 0.000 0.000 0.000", "As 0.001 0.000 -2.496", "As -2.040 -1.178 0.842", "As 0.000 2.357 0.842", "As 2.042 -1.179 0.842", "Ga -2.045 -1.181 -1.663", "Ga 0.000 2.362 -1.663", "Ga 2.046 -1.181 -1.663", "Ga 2.044 1.180 1.682", "Ga -2.043 1.180 1.684", "Ga 0.001 -2.359 1.684"]}, "run_times": ["r²SCAN relaxation of the perfect crystal, in VASP (2 atoms): 119 s on 16 vCPUs (AMD EPYC).", "r²SCAN relaxation of a fault, with single points of it and of the perfect crystal, in VASP, 2 runs (14 to 32 atoms): 444 to 1,032 s each on 32 vCPUs (AMD EPYC).", "a search of a guest's sites and forms on the learned potential PET-MAD (168 atoms): 139 s on 16 vCPUs (AMD EPYC).", "r²SCAN runs of the wide cell without a guest, in VASP, 2 runs (168 atoms): 1,033 to 2,397 s each on 32 vCPUs (AMD EPYC).", "r²SCAN relaxation and single point of a guest at one site, in VASP, 18 runs (169 atoms): 2,106 to 17,460 s each on 32 vCPUs (AMD EPYC, Intel Xeon).", "HSE06 single points on r²SCAN's structures, in VASP, 2 runs (169 atoms): 3,378 to 3,520 s each on 32 vCPUs (AMD EPYC).", "PBEsol search for the perfect crystal's volume, in VASP (2 atoms): 22 s on 16 vCPUs (Intel Xeon).", "PBEsol single points on r²SCAN's structures, in VASP, 2 runs (169 atoms): 293 to 358 s each on 32 vCPUs (AMD EPYC)."]}